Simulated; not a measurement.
{"property": "how strain changes a point defect's energies", "host": "4H-SiC", "formula": "SiC", "defect": "O on a site of C paired with Sc on a site of Si", "symbol": "O_C–Sc_Si", "method": "Plane-wave PAW DFT, in a supercell of 400 sites with one k-point at Γ, Gaussian smearing of 0.01 eV and no symmetry, at 0 K and without vibrations, dispersion or spin–orbit coupling. Each charge starts from its own lowest site, structure and spin, which a search of many sites, rebonded shapes and random moves had found in r²SCAN and HSE06, without strain and with an older build. HSE06 relaxed the atoms to 0.005 eV/Å without strain, and to 0.01 at each strain of the series. DD-r²SCAN and r²SCAN each moved the atoms again, without strain. Each method has its own lattice and elastic constants, and its cutoff's middle is 510 eV in HSE06, 570 eV in DD-r²SCAN and 570 eV in r²SCAN. DD-r²SCAN is a dielectric-dependent global hybrid on r²SCAN, whose 15.1% of exact exchange is the inverse of r²SCAN's optical permittivity. G₀W₀ gives only the slope of the host's gap, on r²SCAN's orbitals and lattice and among 6×6×2 k-points. Each relaxed cell was searched for lower electronic states, with an open shell's net spin held. A strained one starts from the unstrained structure and magnetic order, so another form may come lower under strain. Dipoles come from the stress less the perfect supercell's, averaged over the defect's own symmetry. Charged formation energies have Kumagai and Oba's correction, with r²SCAN's static permittivity and its slope in the strain. Their dipoles take the band edge's own slope, in place of the program's estimated offset.", "known_error": "Against measurements, and as a share of their mean size, HSE06 missed the volumes of 12 dopants in Si, Ge, GaAs and diamond by 20% on average, the pressure shifts of 16 levels in Si, Ge, GaAs and InP by 19%, and the traceless dipoles of 6 defects in Si and diamond by 26%, with every clear sign right. Most of those levels' shifts are largely the band's own. No other host was checked, and so no oxide or nitride.", "definitions": "Strain and stress are positive in tension. The conventional cell's a lies along x and its b in the plane of x and y, and tensors are listed as xx, yy, zz, yz, xz and xy. The elastic dipole is minus the formation energy's slope in the strain, with the atoms' chemical potentials fixed. The relaxation volume is that energy's slope in the pressure, where 1 Å³ is 6.24 meV/GPa. It's the crystal's change of volume at a fixed number of sites. An atom's listed neighbours are only its nearest, and may leave out bonds that are over about a tenth longer. A charged defect's values depend on where its electrons go, and have the Fermi level tied to the valence band's top unless they name the conduction band. Where a strain splits either edge, dipoles and slopes take its mean, while the series takes the highest valence state and the lowest conduction one. Under biaxial strain the crystal is a film on the named plane with a free face, and under uniaxial stress a bar along the named direction with free sides, both by linear elasticity. Slopes are for the printed orientation under each equivalent plane or direction. The series takes at each sign the one that lowers the energy most, as if the defect could turn. Each charge is oriented and turned by itself, so the difference of two charges' printed slopes needn't be a level's. The values hold only for the printed form and its copies under the host's symmetry. Any form on an unlike site or along an unlike bond (basal instead of along c, or the reverse) wasn't strained, though it can lie close in energy and have slopes of the other sign.", "notes": [], "host_crystal": {"space_group": "P6_3mc", "a_b_c_Å": {"HSE06": [3.073, 3.073, 10.056], "DD-r²SCAN": [3.069, 3.069, 10.048], "r²SCAN": [3.078, 3.078, 10.077]}, "volume_per_atom_Å3": {"HSE06": 10.28, "DD-r²SCAN": 10.25, "r²SCAN": 10.33}, "bulk_modulus_GPa": {"HSE06": 232, "DD-r²SCAN": 235, "r²SCAN": 227}, "elastic_constants_in_HSE06_GPa": {"C11": 528, "C12": 115, "C13": 57, "C33": 577, "C44": 171, "C66": 207}, "band_gap_eV": {"HSE06": 3.15, "DD-r²SCAN": 3.51, "r²SCAN": 2.61}, "gap_under_pressure_meV_per_GPa": {"HSE06": 2.3, "DD-r²SCAN": 3.0, "r²SCAN": 2.3, "G₀W₀": 4.4}, "dipole_to_add_per_unit_charge_for_the_conduction_band_in_HSE06_eV": [-2.6, -2.6, 6.8, 0.0, 0.0, 0.0]}, "states": [{"charge": 1, "net_spin_μB": 0, "structure_in_HSE06": {"point_group_within_0.1_Å": "m", "in_words": "One O has 3 Si at 1.91 to 1.93 Å and 1 Sc at 2.11 Å, and lies 0.34 Å from a site of C, which in the perfect crystal has 4 neighbours at a mean 1.88 Å. One Sc has 3 C at 2.08 to 2.13 Å and 1 O at 2.11 Å, and lies on a site of Si, which in the perfect crystal has 4 neighbours at a mean 1.88 Å.", "nearest_atoms_Å": ["O -0.88 0.51 -0.30", "Sc 0.88 -0.51 0.30", "Si -2.27 -0.56 0.45", "Si -0.65 2.25 0.45", "Si -0.66 0.38 -2.22", "C 0.95 -2.51 -0.25", "C 2.65 0.44 -0.25", "C 0.94 -0.54 2.43"]}, "Bader_charges_and_volumes_in_HSE06": "O -1.69 e and 12.4 Å³; Sc +1.82 e and 9.2 Å³; the perfect host's C -2.87 e and 16.3 Å³; the perfect host's Si +2.87 e and 4.3 Å³", "elastic_dipole_eV": {"HSE06": [14.8, 11.7, 0.7, -1.3, 2.2, -2.7], "DD-r²SCAN": [14.9, 11.7, 0.5, -1.3, 2.2, -2.8], "r²SCAN": [14.7, 11.6, 0.7, -1.2, 2.1, -2.7]}, "relaxation_volume_Å3": {"HSE06": 6.2, "DD-r²SCAN": 6.1, "r²SCAN": 6.3}, "relaxation_volume_with_the_Fermi_level_at_the_conduction_band_Å3": {"HSE06": 6.6, "DD-r²SCAN": 6.6, "r²SCAN": 6.7}, "slopes_of_the_formation_energy": {"meV_per_%_of_biaxial_strain": {"(0 0 1)": {"HSE06": -264, "DD-r²SCAN": -265, "r²SCAN": -262}}, "meV_per_%_of_strain_under_uniaxial_stress": {"[1 0 0], [0 1 0]": {"HSE06": -123, "DD-r²SCAN": -125, "r²SCAN": -123}, "[1 1 0]": {"HSE06": -67, "DD-r²SCAN": -67, "r²SCAN": -67}}}}, {"charge": 0, "net_spin_μB": 1, "structure_in_HSE06": {"point_group_within_0.04_Å": "1", "in_words": "One O has 2 Si at 1.73 Å and 1 Sc at 2.05 Å, and lies 0.57 Å from a site of C, which in the perfect crystal has 4 neighbours at a mean 1.88 Å. One Sc has 1 O at 2.05 Å and 3 C at 2.10 to 2.14 Å, and lies 0.19 Å from a site of Si, which in the perfect crystal has 4 neighbours at a mean 1.88 Å. The largest moments, in μB, are 0.36 on Si and 0.10 on Sc.", "nearest_atoms_Å": ["Sc 0.23 0.90 0.43", "O -0.23 -0.90 -0.43", "Si -1.49 -1.67 0.47", "Si 0.09 -0.77 -2.12", "C 1.89 2.04 -0.16", "C 0.20 1.06 2.56", "C -1.49 2.02 -0.14", "Si 1.93 -1.64 0.65"]}, "Bader_charges_and_volumes_in_HSE06": "O -1.69 e and 11.9 Å³; Sc +1.83 e and 9.2 Å³", "elastic_dipole_eV": {"HSE06": [21.2, 10.9, 10.6, 1.5, 6.1, 2.0], "DD-r²SCAN": [21.8, 10.8, 10.9, 1.5, 6.5, 2.2], "r²SCAN": [20.9, 10.6, 10.5, 1.5, 6.1, 2.1]}, "relaxation_volume_Å3": {"HSE06": 9.8, "DD-r²SCAN": 9.9, "r²SCAN": 9.9}, "slopes_of_the_formation_energy": {"meV_per_%_of_biaxial_strain": {"(0 0 1)": {"HSE06": -299, "DD-r²SCAN": -306, "r²SCAN": -296}}, "meV_per_%_of_strain_under_uniaxial_stress": {"[1 0 0]": {"HSE06": -181, "DD-r²SCAN": -188, "r²SCAN": -180}, "[1 1 0]": {"HSE06": -108, "DD-r²SCAN": -112, "r²SCAN": -109}, "[0 1 0]": {"HSE06": -66, "DD-r²SCAN": -66, "r²SCAN": -66}}}}, {"charge": -1, "net_spin_μB": 0, "structure_in_HSE06": {"point_group_within_0.1_Å": "m", "in_words": "One Sc has 1 O at 2.09 Å, 2 C at 2.11 Å, 1 C at 2.27 Å, 1 Si at 2.73 Å and 2 Si at 2.97 Å, and lies 0.38 Å from a site of Si, which in the perfect crystal has 4 neighbours at a mean 1.88 Å. One O has 2 Si at 1.67 Å and 1 Sc at 2.09 Å, and lies 0.80 Å from a site of C, which in the perfect crystal has 4 neighbours at a mean 1.88 Å.", "nearest_atoms_Å": ["Sc -0.90 -0.52 -0.15", "O 0.90 0.52 0.15", "Si 2.13 -0.60 0.29", "Si 0.55 2.15 0.29", "C -1.09 -2.58 -0.55", "C -2.78 0.35 -0.55", "C -1.04 -0.60 2.12", "Si 0.35 0.20 -2.47", "Si -1.11 -2.45 -2.39", "Si -2.68 0.26 -2.39"]}, "Bader_charges_and_volumes_in_HSE06": "Sc +1.80 e and 9.2 Å³; O -1.72 e and 11.3 Å³", "elastic_dipole_eV": {"HSE06": [13.0, 9.4, 25.8, 4.5, 7.7, 3.1], "DD-r²SCAN": [13.4, 9.6, 26.3, 4.7, 8.1, 3.3], "r²SCAN": [12.9, 9.3, 25.0, 4.5, 7.9, 3.1]}, "relaxation_volume_Å3": {"HSE06": 11.1, "DD-r²SCAN": 11.2, "r²SCAN": 11.1}, "relaxation_volume_with_the_Fermi_level_at_the_conduction_band_Å3": {"HSE06": 10.8, "DD-r²SCAN": 10.8, "r²SCAN": 10.8}, "slopes_of_the_formation_energy": {"meV_per_%_of_biaxial_strain": {"(0 0 1)": {"HSE06": -172, "DD-r²SCAN": -182, "r²SCAN": -178}}, "meV_per_%_of_strain_under_uniaxial_stress": {"[1 0 0], [1 1 0]": {"HSE06": -90, "DD-r²SCAN": -95, "r²SCAN": -93}, "[0 1 0]": {"HSE06": -25, "DD-r²SCAN": -27, "r²SCAN": -28}}}}], "levels": [{"transition": "(+1/0)", "above_the_valence_band_eV": {"HSE06": 2.49, "DD-r²SCAN": 2.58, "r²SCAN": 2.03}, "growth_of_its_distance_from_the_valence_band_meV_per_GPa": {"HSE06": 22, "DD-r²SCAN": 23, "r²SCAN": 22}, "growth_of_its_distance_from_the_conduction_band_meV_per_GPa": {"HSE06": -20, "DD-r²SCAN": -20, "r²SCAN": -20}}, {"transition": "(0/-1)", "above_the_valence_band_eV": {"HSE06": 2.59, "DD-r²SCAN": 2.78, "r²SCAN": 2.22}, "growth_of_its_distance_from_the_valence_band_meV_per_GPa": {"HSE06": 8, "DD-r²SCAN": 9, "r²SCAN": 8}, "growth_of_its_distance_from_the_conduction_band_meV_per_GPa": {"HSE06": -6, "DD-r²SCAN": -6, "r²SCAN": -6}}], "agreement_of_the_methods": "Each of the defect's volumes and slopes has 3 methods. Of the 19 that aren't close to zero, they agree on every sign, and their range is a median 3% of the largest size. They agree on the order of the charges' volumes.", "series_in_HSE06": {"hydrostatic_pressure": {"volume_change_%": [-1.5, 0.0, 1.5], "pressure_GPa": [3.6, 0.0, -3.38], "band_gap_eV": [3.153, 3.146, 3.138], "charge_+1": {"change_in_formation_energy_meV": [136, 0, -134], "the_same_at_the_conduction_band_meV": [143, 0, -142], "mean_distance_from_O_to_its_3_nearest_Si_Å": [1.905, 1.918, 1.931], "mean_distance_from_Sc_to_its_3_nearest_C_Å": [2.09, 2.1, 2.11]}, "charge_0": {"change_in_formation_energy_meV": [213, 0, -212], "mean_distance_from_O_to_its_2_nearest_Si_Å": [1.723, 1.728, 1.733], "mean_distance_from_Sc_to_its_1_nearest_O_Å": [2.043, 2.05, 2.057]}, "charge_-1": {"change_in_formation_energy_meV": [243, 0, -241], "mean_distance_from_Sc_to_its_1_nearest_O_Å": [2.082, 2.09, 2.099], "mean_distance_from_O_to_its_2_nearest_Si_Å": [1.666, 1.672, 1.678]}, "(+1/0)_above_the_valence_band_eV": [2.566, 2.489, 2.411], "(0/-1)_above_the_valence_band_eV": [2.615, 2.585, 2.557]}, "biaxial_strain_on_(0 0 1)": {"strain_%": [-2.0, -1.0, 0.0, 1.0, 2.0], "stress_GPa": [-13.7, -6.58, 0.0, 6.06, 11.62], "volume_change_per_unit_strain": 1.8, "band_gap_eV": [2.986, 3.073, 3.146, 3.145, 3.042], "rise_of_the_valence_top_beyond_its_mean_slope_meV": [13, 3, 0, 64, 161], "charge_+1": {"change_in_formation_energy_meV": [524, 263, 0, -205, -384], "the_same_at_the_conduction_band_meV": [364, 190, 0, -206, -488], "mean_distance_from_O_to_its_3_nearest_Si_Å": [1.897, 1.908, 1.918, 1.929, 1.941], "mean_distance_from_Sc_to_its_3_nearest_C_Å": [2.073, 2.086, 2.1, 2.113, 2.127]}, "charge_0": {"change_in_formation_energy_meV": [545, 287, 0, -311, -642], "mean_distance_from_O_to_its_2_nearest_Si_Å": [1.724, 1.726, 1.728, 1.731, 1.734], "mean_distance_from_Sc_to_its_1_nearest_O_Å": [2.034, 2.042, 2.05, 2.059, 2.07]}, "charge_-1": {"change_in_formation_energy_meV": [315, 165, 0, -239, -518], "mean_distance_from_Sc_to_its_1_nearest_O_Å": [2.039, 2.064, 2.09, 2.118, 2.148], "mean_distance_from_O_to_its_2_nearest_Si_Å": [1.652, 1.662, 1.672, 1.682, 1.692]}, "(+1/0)_above_the_valence_band_eV": [2.51, 2.512, 2.489, 2.383, 2.23], "(0/-1)_above_the_valence_band_eV": [2.355, 2.464, 2.585, 2.657, 2.709], "notes": ["At -2% and -1%, the two levels of the charge 0 are in reverse order, so it isn't stable at any Fermi level there."]}, "uniaxial_stress_along_[1 0 0]_unless_another_is_named": {"strain_%": [-1.0, 0.0, 1.0], "stress_GPa": [-5.12, 0.0, 4.87], "volume_change_per_unit_strain": 0.71, "band_gap_eV": [3.04, 3.146, 3.069], "rise_of_the_valence_top_beyond_its_mean_slope_meV": [55, 0, 50], "charge_+1": {"direction": ["[1 1 0]", null, "[1 0 0]"], "change_in_formation_energy_meV": [113, 0, -78], "the_same_at_the_conduction_band_meV": [7, 0, -155], "mean_distance_from_O_to_its_3_nearest_Si_Å": [1.908, 1.918, 1.919], "mean_distance_from_Sc_to_its_3_nearest_C_Å": [2.094, 2.1, 2.105]}, "charge_0": {"direction": ["[0 1 0]", null, "[1 0 0]"], "change_in_formation_energy_meV": [59, 0, -192], "mean_distance_from_O_to_its_2_nearest_Si_Å": [1.727, 1.728, 1.729], "mean_distance_from_Sc_to_its_1_nearest_O_Å": [2.05, 2.05, 2.05]}, "charge_-1": {"direction": ["[0 1 0]", null, "[1 0 0]"], "change_in_formation_energy_meV": [-38, 0, -144], "mean_distance_from_Sc_to_its_1_nearest_O_Å": [2.086, 2.09, 2.104], "mean_distance_from_O_to_its_2_nearest_Si_Å": [1.663, 1.672, 1.673]}, "(+1/0)_above_the_valence_band_eV": [2.435, 2.489, 2.375], "(0/-1)_above_the_valence_band_eV": [2.488, 2.585, 2.633]}}, "run_times": ["HSE06 relaxation and search for lower states of the perfect supercell, in the DFT code (400 atoms): 40 s on one H200.", "HSE06 relaxation and search for lower states, in the DFT code, 3 runs (400 atoms): 46 to 51 s each on one H100.", "HSE06 relaxations and searches for lower states under strain of the perfect supercell, in the DFT code, 3 runs (400 atoms): 72 to 78 s each on one H200.", "HSE06 relaxations and searches for lower states under strain of the perfect supercell, in the DFT code, 2 runs (400 atoms): 73 to 140 s each on one H100.", "HSE06 relaxations and searches for lower states under strain, in the DFT code, 3 runs (400 atoms): 284 to 332 s each on one H100.", "DD-r²SCAN relaxation and search for lower states of the perfect supercell, in the DFT code (400 atoms): 55 s on one H200.", "DD-r²SCAN relaxation and search for lower states, in the DFT code, 3 runs (400 atoms): 59 to 72 s each on one H100.", "r²SCAN relaxation and search for lower states of the perfect supercell, in the DFT code (400 atoms): 135 s on 16 vCPUs (AMD EPYC).", "r²SCAN relaxation and search for lower states, in the DFT code, 3 runs (400 atoms): 451 to 578 s each on 16 vCPUs (Intel Xeon 6975P-C, Intel Xeon Platinum 8488C)."]}